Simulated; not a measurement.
{"formula": "MgMoRh6", "space_group": "P4/mmm", "property": "Bader charges", "method": {"name": "r²SCAN, with Bader's analysis of the density", "program": "our DFT code", "known_error": "In our tests on over 100 crystals, our DFT code's and VASP's mean charges of an element differed by 0.01 e in the median, and by about 0.3 e at most, in perchlorates, where our DFT code's match a calculation with all the electrons."}, "notes": ["A Bader charge is not an oxidation state: in a salt it's usually smaller, and in an alloy it also counts how the atoms share the space.", "Our own script averages the atoms' charges, and gives any maximum of the density on a bond between two like atoms of a non-metal or metalloid to those atoms.", "Electrons between the atoms, as in an electride, count as an atom's unless the density has a maximum there."], "values": {"mean_charges_e": {"Mg": 1.61, "Mo": 1.07, "Rh": -0.45}, "mean_basin_volumes_Å3": {"Mg": 4.9, "Mo": 12.3, "Rh": 15.9}}, "structure": {"cell": {"a": 5.435, "c": 3.813}, "sites": [["Mg", "1a", 0, 0, 0], ["Mo", "1c", 0.5, 0.5, 0], ["Rh", "2f", 0, 0.5, 0], ["Rh", "4k", 0.2555, 0.2555, 0.5]], "relaxed_in": "r²SCAN", "starting_structure": "a guess, made by putting other elements into another crystal's structure, and relaxing or resizing it with learned potentials"}, "ground_state": {"method": "r²SCAN", "program": "our DFT code", "energy_above_hull_meV_per_atom": 0, "magnetic_order": "none"}, "run_times": {"this_property": ["Our DFT code, r²SCAN single point with Bader charges (8 atoms, 784 k-points): 20 s on 4 vCPUs (AMD EPYC)."]}}